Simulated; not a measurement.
{"formula": "Sc2Rh4Ir2C", "space_group": "I4/mmm", "property": "Bader charges", "method": {"name": "r²SCAN, with Bader's analysis of the density", "program": "our DFT code", "known_error": "In our tests on over 100 crystals, our DFT code's and VASP's mean charges of an element differed by 0.01 e in the median, and by about 0.3 e at most, in perchlorates, where our DFT code's match a calculation with all the electrons."}, "notes": ["A Bader charge is not an oxidation state: in a salt it's usually smaller, and in an alloy it also counts how the atoms share the space.", "Our own script averages the atoms' charges, and gives any maximum of the density on a bond between two like atoms of a non-metal or metalloid to those atoms.", "Electrons between the atoms, as in an electride, count as an atom's unless the density has a maximum there.", "The values leave out spin–orbit coupling."], "values": {"mean_charges_e": {"Sc": 1.65, "Rh": -0.34, "Ir": -0.62, "C": -0.7}, "mean_basin_volumes_Å3": {"Sc": 9.4, "Rh": 15.9, "Ir": 18.2, "C": 6.8}}, "structure": {"cell": {"a": 5.633, "c": 7.923}, "sites": [["Sc", "4d", 0, 0.5, 0.25], ["Rh", "8h", 0.2568, 0.2568, 0], ["Ir", "4e", 0, 0, 0.2547], ["C", "2a", 0, 0, 0]], "relaxed_in": "r²SCAN", "starting_structure": "a guess, made by putting other elements into another crystal's structure, and relaxing or resizing it with learned potentials"}, "ground_state": {"method": "r²SCAN", "program": "our DFT code", "energy_above_hull_meV_per_atom": 0, "magnetic_order": "none"}, "run_times": {"this_property": ["Our DFT code, r²SCAN single point with Bader charges (9 atoms, 9×9×9 k-mesh): 27 s on 4 vCPUs (AMD EPYC)."]}}